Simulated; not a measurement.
{"material": "Pm-3m K₃OI(100) on P-4m2 AlInP₂(100) [zincblende (110)]", "family": "junctions of semiconductors and insulators", "design": {"substrate": "AlInP2", "film": "K3OI", "fit": 1}, "method": "One abrupt interface between two stoichiometric slabs in vacuum, at 0 K, with the film strained to the substrate. Indices are on the axes of each space group's standard setting. Each crystal was relaxed beforehand in r²SCAN+rVV10 in VASP. The learned potential PET-MAD ranked its faces and endings, and with D3 chose the arrangement, and but for magnetic metals and some other magnets set the film's thinning and inner displacements and each slab's far face, which DFT holds as they are. r²SCAN+rVV10 in our DFT code (PAW, 480 eV, dipole correction) relaxed up to 6 Å on each side of the interface, and the same atoms of each slab alone, for up to three pairs of endings. The values are those of the pair with the highest work of separation less the cost of its two cuts, which is the potential's less what the bare slabs gain in DFT. Band edges are those of the unstrained bulk crystals in HSE06, plus any spin–orbit shift from r²SCAN in VASP, lined up by the atoms' potentials in each slab's middle, and followed to the interface along any field there.", "check_against_measurements": {"summary": "The valence offsets were compared with published measurements on 103 pairs, whatever face was measured, and the conduction offsets on 40, many of them derived from measured gaps. They were 0.91 and 0.93 eV off (root mean square). Half of the valence offsets were within 0.38 eV, but 19 missed by over 1 eV, and the worst by 3.9 eV. Sorted afterwards, those with a face that is said to be made neutral by a partly filled plane, or with a warning of a field, did no better than predicting no change, and those with a gap of over 6 eV were about 1.2 eV off. The work and the dipole are unchecked. About a fifth of the library was added after this comparison: most of its magnets, ordered alloys and semimetals, every crystal of over 24 atoms, and those with Pr, Nd or a noble gas.", "properties": {"valence offset": {"bar": "missed, with a mean error in a change of 0.92 eV, against a bar of 0.35 and 1.76 for predicting no change", "least_change_taken_as_resolved": "0.95 eV"}, "conduction offset": {"bar": "missed, with a mean error in a change of 0.70 eV, against a bar of 0.35 and 1.42 for predicting no change", "least_change_taken_as_resolved": "0.95 eV"}}}, "warnings": ["Under this face, AlInP₂'s ordered cell has planes with unlike shares of In and Al, where a random alloy's are alike. So its bare levels and the values belong to this ordering and ending, and needn't be the alloy's.", "AlInP₂ is a small ordered cell, which stands for a crystal whose mixed atoms are usually disordered. Its gap and band edges may differ from a random one's by a few tenths of an eV.", "Nothing tests how far the two crystals would react in time, or whether this interface could be grown. Other faces, endings or oxygen contents can give very different values."], "caution": "Some of these results are doubtful; see the notes after them.", "substrate": {"formula": "AlInP2", "space_group": "P-4m2", "lattice_lengths_A": [4.0, 4.0, 5.688], "face": "(100)", "cells_in_the_ending": 1, "outer_planes_before_relaxing": "AlP, InP at 2.0 Å", "on_the_relaxed_bare_face": "each element's outermost atom lies at a depth of 0.0 Å for P, 0.7 Å for Al and 2.1 Å for In", "hse06_gap_eV": 2.19, "r2scan_rvv10_gap_without_spin_orbit_coupling_eV": 1.84, "spin_orbit_coupling_included": true, "bare_ionisation_energy_eV": 5.96, "bare_electron_affinity_eV": 3.77}, "film": {"formula": "K3OI", "space_group": "Pm-3m", "lattice_lengths_A": [5.258, 5.258, 5.258], "face": "(100)", "cells_in_the_ending": 1, "outer_planes_before_relaxing": "K₂O, KI at 2.6 Å", "on_the_relaxed_bare_face": "each element's outermost atom lies at a depth of 0.0 Å for K, 0.2 Å for O and 2.8 Å for I", "note": "The lattice lengths are the unstrained crystal's, and the bare levels the strained film's.", "hse06_gap_eV": 2.36, "r2scan_rvv10_gap_without_spin_orbit_coupling_eV": 1.57, "spin_orbit_coupling_included": true, "bare_ionisation_energy_eV": 3.16, "bare_electron_affinity_eV": 0.8}, "fit": "5 cells of K₃OI(100) on 6 of AlInP₂(100), with [02-1] along [001], in 136.5 Å² and 220 atoms; the film is strained by +2.1% and −3.2% in the plane and +0.5% along its normal", "values": {"valence_offset_eV": 0.57, "conduction_offset_eV": 0.74, "work_of_separation_J_per_m2": 1.12, "shortest_distance_across_A": 1.69, "interface_dipole_eV": -2.23, "alignment": "staggered (type II), with the lower conduction edge in AlInP₂ and the higher valence edge in K₃OI"}, "standard_errors": {}, "definitions": {"valence_offset_eV": "The film's valence edge less the substrate's.", "conduction_offset_eV": "The film's conduction edge less the substrate's.", "work_of_separation_J_per_m2": "The energy to part the interface into two relaxed slabs, with the film still strained.", "shortest_distance_across_A": "The shortest distance between an atom of the substrate and one of the film.", "interface_dipole_eV": "How far joining raises the film's levels against the substrate's, from where a common vacuum level puts them."}, "search": ["the learned potential PET-MAD, with D3's dispersion, relaxed 64 placings of 4 pairs of endings, and has a work of separation of 1.17 J/m² for this one", "AlInP₂ ends, before relaxing and in one cell of its face, in AlP, InP at 2.0 Å", "K₃OI ends, before relaxing and in one cell of its face, in K₂O, KI at 2.6 Å", "AlInP₂'s indices are on its ordered cell's axes, and its (100) is the (110) face of its parent zincblende"], "other_endings": ["in the same DFT with AlInP₂ ending in InP, AlP at 2.0 Å, which ranks 0.23 J/m² behind: valence offset −0.23 eV, conduction offset −0.06 eV, dipole −2.85 eV and work of separation 0.90 J/m², with a bare ionisation energy of 5.78 eV for AlInP₂ and O–In nearest across (its joined cell's furthest atom, of K, moved 1.90 Å; less sure, for a rearranged joined cell and the start of a reaction or of mixing)", "in the same DFT with AlInP₂ ending in InP, AlP at 2.0 Å and K₃OI ending in KI, K₂O at 2.6 Å, which ranks 0.91 J/m² behind: valence offset +1.20 eV, conduction offset +1.36 eV, dipole −0.86 eV and work of separation 0.21 J/m², with a bare ionisation energy of 5.78 eV for AlInP₂, a bare ionisation energy of 3.72 eV for K₃OI and I–In nearest across (its joined cell's furthest atom, of In, moved 0.63 Å; less sure, for a field in a slab)"], "bonding": "shortest distance across 1.69 Å (O–Al, the film's atom first); contacts within 1.17 times their covalent radii and 0.7 Å of both atoms' shortest: O–Al 1.5 per nm² at 1.69–1.70 Å, K–P 8.8 per nm² at 3.16–3.49 Å, K–Al 1.5 per nm² at 3.39–3.61 Å", "structure": {"cell_A": [[0.0, 11.376, 0.0], [-11.999, 0.0, 0.0], [0.0, 0.0, 53.76]], "symbols": "In P Al P In P Al P In P Al P In P Al P In P Al P In P Al P In P Al P In P Al P In P Al P In P Al P In P Al P In P Al P In P Al P In P Al P In P Al P In P Al P In P Al P In P Al P In P Al P In P Al P In P Al P In P Al P In P Al P In P Al P In P Al P In P Al P In P Al P In P Al P In P Al P In P Al P K I K K O K I K K O K I K K O K I K K O K I K K O K I K K O K I K K O K I K K O K I K K O K I K K O K I K K O K I K K O K I K K O K I K K O K I K K O K I K K O K I K K O K I K K O K I K K O K I K K O", "substrate_atoms": 120, "positions_from_the_learned_potential_A": [[-8.01, 10.95, 7.52], [-6.0, 3.94, 6.94], [-6.0, 2.82, 9.03], [-8.0, 1.53, 9.08], [-8.0, 11.36, 11.12], [-6.0, 4.11, 11.07], [-6.0, 2.84, 13.09], [-8.0, 1.55, 13.09], [-8.0, 0.0, 15.09], [-6.0, 4.14, 15.09], [-6.0, 2.84, 17.09], [-8.0, 1.55, 17.09], [-8.0, 0.0, 19.09], [-6.0, 4.14, 19.09], [-6.02, 2.83, 21.04], [-8.0, 1.52, 21.13], [-7.92, 11.36, 23.18], [-6.05, 4.21, 23.0], [-6.03, 2.45, 24.49], [-7.91, 1.41, 25.31], [-8.01, 5.27, 7.52], [-6.0, 9.63, 6.94], [-6.0, 8.51, 9.03], [-8.0, 7.22, 9.08], [-8.0, 5.67, 11.12], [-6.0, 9.79, 11.07], [-6.0, 8.53, 13.09], [-8.0, 7.24, 13.09], [-8.0, 5.69, 15.09], [-6.0, 9.83, 15.09], [-6.0, 8.53, 17.09], [-8.0, 7.24, 17.09], [-8.0, 5.69, 19.09], [-6.0, 9.83, 19.09], [-6.01, 8.52, 21.09], [-8.01, 7.22, 21.11], [-8.08, 5.74, 23.18], [-6.0, 9.74, 23.13], [-5.99, 8.54, 25.24], [-8.04, 7.2, 25.29], [-4.01, 10.95, 7.52], [-2.0, 3.94, 6.94], [-2.0, 2.82, 9.03], [-4.0, 1.53, 9.08], [-4.0, 11.36, 11.12], [-2.0, 4.11, 11.07], [-2.0, 2.84, 13.09], [-4.0, 1.55, 13.09], [-4.0, 0.0, 15.09], [-2.0, 4.14, 15.09], [-2.0, 2.84, 17.09], [-4.0, 1.55, 17.09], [-4.0, 0.0, 19.09], [-2.0, 4.14, 19.09], [-1.99, 2.83, 21.04], [-4.01, 1.55, 21.1], [-4.08, 11.34, 23.08], [-2.0, 4.19, 22.99], [-2.01, 2.42, 24.48], [-4.03, 1.52, 25.18], [-4.01, 5.27, 7.52], [-2.0, 9.63, 6.94], [-2.0, 8.51, 9.03], [-4.0, 7.22, 9.08], [-4.0, 5.67, 11.12], [-2.0, 9.79, 11.07], [-2.0, 8.53, 13.09], [-4.0, 7.24, 13.09], [-4.0, 5.69, 15.09], [-2.0, 9.83, 15.09], [-2.0, 8.53, 17.09], [-4.0, 7.24, 17.09], [-4.0, 5.69, 19.09], [-2.0, 9.83, 19.09], [-2.01, 8.51, 21.04], [-4.01, 7.22, 21.1], [-4.03, 5.72, 23.16], [-2.01, 9.86, 23.01], [-2.03, 8.06, 24.48], [-3.98, 7.1, 25.28], [-0.01, 10.95, 7.52], [-10.0, 3.94, 6.94], [-10.0, 2.82, 9.03], [-0.0, 1.53, 9.08], [-12.0, 11.36, 11.12], [-10.0, 4.11, 11.07], [-10.0, 2.84, 13.09], [0.0, 1.55, 13.09], [0.0, 0.0, 15.09], [-10.0, 4.14, 15.09], [-10.0, 2.84, 17.09], [0.0, 1.55, 17.09], [0.0, 0.0, 19.09], [-10.0, 4.14, 19.09], [-9.99, 2.84, 21.1], [-12.0, 1.53, 21.11], [-0.0, 0.03, 23.19], [-9.98, 4.06, 23.15], [-9.96, 2.71, 25.17], [-0.1, 1.42, 25.32], [-0.01, 5.27, 7.52], [-10.0, 9.63, 6.94], [-10.0, 8.51, 9.03], [-0.0, 7.22, 9.08], [-12.0, 5.67, 11.12], [-10.0, 9.79, 11.07], [-10.0, 8.53, 13.09], [0.0, 7.24, 13.09], [0.0, 5.69, 15.09], [-10.0, 9.83, 15.09], [-10.0, 8.53, 17.09], [0.0, 7.24, 17.09], [0.0, 5.69, 19.09], [-10.0, 9.83, 19.09], [-10.0, 8.53, 21.05], [-12.0, 7.22, 21.11], [-11.92, 5.65, 23.11], [-9.99, 9.9, 23.0], [-10.0, 8.22, 24.59], [-12.0, 7.21, 25.2], [-8.26, 2.95, 46.82], [-11.86, 1.81, 46.74], [-9.45, 0.67, 44.23], [-10.65, 4.09, 44.23], [-8.25, 2.94, 44.28], [-8.26, 2.94, 41.62], [-11.85, 1.81, 41.62], [-9.47, 0.67, 38.98], [-10.65, 4.08, 38.98], [-8.25, 2.94, 38.98], [-8.26, 2.94, 36.33], [-11.85, 1.81, 36.34], [-9.47, 0.67, 33.69], [-10.65, 4.08, 33.69], [-8.25, 2.94, 33.69], [-8.32, 2.94, 31.18], [-11.74, 1.8, 31.14], [-9.98, 0.87, 27.86], [-0.19, 4.46, 26.76], [-9.89, 3.42, 26.72], [-3.46, 0.67, 46.82], [-7.06, 10.91, 46.74], [-4.65, 9.77, 44.23], [-5.85, 1.81, 44.23], [-3.45, 0.67, 44.28], [-3.46, 0.67, 41.62], [-7.05, 10.91, 41.62], [-4.67, 9.77, 38.98], [-5.85, 1.81, 38.98], [-3.45, 0.66, 38.98], [-3.46, 0.67, 36.33], [-7.05, 10.91, 36.34], [-4.67, 9.77, 33.69], [-5.85, 1.81, 33.69], [-3.45, 0.66, 33.69], [-3.55, 0.54, 31.03], [-7.1, 10.93, 31.09], [-3.39, 10.21, 26.69], [-5.74, 0.37, 27.82], [-3.32, 0.43, 28.59], [-5.86, 7.5, 46.82], [-9.46, 6.36, 46.74], [-7.05, 5.22, 44.23], [-8.25, 8.64, 44.23], [-5.85, 7.49, 44.28], [-5.86, 7.49, 41.62], [-9.45, 6.36, 41.62], [-7.07, 5.22, 38.98], [-8.25, 8.63, 38.98], [-5.85, 7.49, 38.98], [-5.86, 7.49, 36.33], [-9.45, 6.36, 36.34], [-7.07, 5.22, 33.69], [-8.25, 8.63, 33.69], [-5.85, 7.49, 33.69], [-5.85, 7.57, 31.19], [-9.26, 6.33, 30.98], [-7.8, 4.61, 27.07], [-8.26, 9.07, 27.88], [-5.9, 9.44, 26.68], [-1.06, 5.22, 46.82], [-4.66, 4.09, 46.74], [-2.25, 2.94, 44.23], [-3.45, 6.36, 44.23], [-1.05, 5.22, 44.28], [-1.06, 5.22, 41.62], [-4.65, 4.08, 41.62], [-2.27, 2.95, 38.98], [-3.45, 6.36, 38.98], [-1.05, 5.21, 38.98], [-1.06, 5.22, 36.33], [-4.65, 4.08, 36.34], [-2.27, 2.95, 33.69], [-3.45, 6.36, 33.69], [-1.05, 5.21, 33.69], [-0.99, 5.09, 31.01], [-4.96, 4.14, 30.95], [-2.81, 2.89, 28.21], [-3.46, 6.56, 28.38], [-1.52, 5.23, 28.63], [-10.66, 9.77, 46.82], [-2.26, 8.64, 46.74], [-11.85, 7.49, 44.23], [-1.05, 10.91, 44.23], [-10.65, 9.77, 44.28], [-10.66, 9.77, 41.62], [-2.25, 8.63, 41.62], [-11.87, 7.5, 38.98], [-1.05, 10.91, 38.98], [-10.65, 9.76, 38.98], [-10.66, 9.77, 36.33], [-2.25, 8.63, 36.34], [-11.87, 7.5, 33.69], [-1.05, 10.91, 33.69], [-10.65, 9.76, 33.69], [-10.56, 9.77, 31.03], [-2.25, 8.58, 31.14], [-11.69, 7.44, 28.42], [-0.89, 11.03, 28.48], [-10.61, 9.82, 28.53]], "relaxed_positions_A": [[-8.01, 10.95, 7.52], [-6.0, 3.94, 6.94], [-6.0, 2.82, 9.03], [-8.0, 1.53, 9.08], [-8.0, 11.36, 11.12], [-6.0, 4.11, 11.07], [-6.0, 2.84, 13.09], [-8.0, 1.55, 13.09], [-8.0, 0.0, 15.09], [-6.0, 4.14, 15.09], [-6.0, 2.84, 17.09], [-8.0, 1.55, 17.09], [-8.0, 0.0, 19.09], [-6.0, 4.14, 19.09], [-6.02, 2.84, 21.05], [-8.0, 1.52, 21.12], [-7.92, 11.37, 23.19], [-6.05, 4.21, 23.01], [-6.01, 2.44, 24.5], [-7.9, 1.41, 25.31], [-8.01, 5.27, 7.52], [-6.0, 9.63, 6.94], [-6.0, 8.51, 9.03], [-8.0, 7.22, 9.08], [-8.0, 5.67, 11.12], [-6.0, 9.79, 11.07], [-6.0, 8.53, 13.09], [-8.0, 7.24, 13.09], [-8.0, 5.69, 15.09], [-6.0, 9.83, 15.09], [-6.0, 8.53, 17.09], [-8.0, 7.24, 17.09], [-8.0, 5.69, 19.09], [-6.0, 9.83, 19.09], [-6.0, 8.53, 21.1], [-8.01, 7.22, 21.12], [-8.08, 5.76, 23.21], [-6.01, 9.74, 23.14], [-6.01, 8.55, 25.27], [-8.05, 7.19, 25.32], [-4.01, 10.95, 7.52], [-2.0, 3.94, 6.94], [-2.0, 2.82, 9.03], [-4.0, 1.53, 9.08], [-4.0, 11.36, 11.12], [-2.0, 4.11, 11.07], [-2.0, 2.84, 13.09], [-4.0, 1.55, 13.09], [-4.0, 0.0, 15.09], [-2.0, 4.14, 15.09], [-2.0, 2.84, 17.09], [-4.0, 1.55, 17.09], [-4.0, 0.0, 19.09], [-2.0, 4.14, 19.09], [-1.99, 2.82, 21.04], [-4.01, 1.54, 21.1], [-4.08, 11.34, 23.11], [-2.0, 4.18, 23.0], [-1.99, 2.41, 24.51], [-4.01, 1.51, 25.21], [-4.01, 5.27, 7.52], [-2.0, 9.63, 6.94], [-2.0, 8.51, 9.03], [-4.0, 7.22, 9.08], [-4.0, 5.67, 11.12], [-2.0, 9.79, 11.07], [-2.0, 8.53, 13.09], [-4.0, 7.24, 13.09], [-4.0, 5.69, 15.09], [-2.0, 9.83, 15.09], [-2.0, 8.53, 17.09], [-4.0, 7.24, 17.09], [-4.0, 5.69, 19.09], [-2.0, 9.83, 19.09], [-2.01, 8.51, 21.05], [-4.0, 7.21, 21.11], [-4.02, 5.71, 23.18], [-2.02, 9.86, 23.02], [-2.05, 8.05, 24.5], [-4.0, 7.11, 25.28], [-0.01, 10.95, 7.52], [-10.0, 3.94, 6.94], [-10.0, 2.82, 9.03], [-0.0, 1.53, 9.08], [-12.0, 11.36, 11.12], [-10.0, 4.11, 11.07], [-10.0, 2.84, 13.09], [0.0, 1.55, 13.09], [0.0, 0.0, 15.09], [-10.0, 4.14, 15.09], [-10.0, 2.84, 17.09], [0.0, 1.55, 17.09], [0.0, 0.0, 19.09], [-10.0, 4.14, 19.09], [-9.99, 2.84, 21.11], [-11.99, 1.52, 21.12], [0.0, 0.03, 23.21], [-9.98, 4.07, 23.15], [-9.93, 2.73, 25.18], [-0.06, 1.43, 25.33], [-0.01, 5.27, 7.52], [-10.0, 9.63, 6.94], [-10.0, 8.51, 9.03], [-0.0, 7.22, 9.08], [-12.0, 5.67, 11.12], [-10.0, 9.79, 11.07], [-10.0, 8.53, 13.09], [0.0, 7.24, 13.09], [0.0, 5.69, 15.09], [-10.0, 9.83, 15.09], [-10.0, 8.53, 17.09], [0.0, 7.24, 17.09], [0.0, 5.69, 19.09], [-10.0, 9.83, 19.09], [-10.0, 8.54, 21.07], [-11.99, 7.22, 21.11], [-11.93, 5.66, 23.13], [-9.98, 9.89, 23.04], [-10.01, 8.25, 24.7], [-12.02, 7.2, 25.21], [-8.26, 2.93, 46.83], [-11.86, 1.8, 46.75], [-9.46, 0.65, 44.24], [-10.66, 4.07, 44.24], [-8.26, 2.93, 44.3], [-8.26, 2.93, 41.63], [-11.86, 1.79, 41.64], [-9.48, 0.66, 38.99], [-10.66, 4.07, 38.99], [-8.26, 2.92, 38.99], [-8.26, 2.93, 36.35], [-11.86, 1.79, 36.35], [-9.48, 0.66, 33.71], [-10.66, 4.07, 33.71], [-8.26, 2.92, 33.71], [-8.33, 2.92, 31.23], [-11.74, 1.78, 31.11], [-9.95, 0.82, 27.87], [-0.16, 4.48, 26.83], [-9.86, 3.43, 26.73], [-3.46, 0.66, 46.83], [-7.06, 10.9, 46.75], [-4.66, 9.75, 44.24], [-5.86, 1.8, 44.24], [-3.46, 0.65, 44.3], [-3.46, 0.65, 41.63], [-7.06, 10.89, 41.64], [-4.68, 9.76, 38.99], [-5.86, 1.79, 38.99], [-3.46, 0.65, 38.99], [-3.46, 0.65, 36.35], [-7.06, 10.89, 36.35], [-4.68, 9.76, 33.71], [-5.86, 1.79, 33.71], [-3.46, 0.65, 33.71], [-3.55, 0.53, 31.06], [-7.13, 10.92, 31.07], [-3.4, 10.17, 26.78], [-5.73, 0.39, 27.85], [-3.3, 0.45, 28.6], [-5.86, 7.48, 46.83], [-9.46, 6.35, 46.75], [-7.06, 5.2, 44.24], [-8.26, 8.62, 44.24], [-5.86, 7.48, 44.3], [-5.86, 7.48, 41.63], [-9.46, 6.34, 41.64], [-7.08, 5.21, 38.99], [-8.26, 8.62, 38.99], [-5.86, 7.47, 38.99], [-5.86, 7.48, 36.35], [-9.46, 6.34, 36.35], [-7.08, 5.21, 33.71], [-8.26, 8.62, 33.71], [-5.86, 7.47, 33.71], [-5.84, 7.56, 31.23], [-9.23, 6.34, 30.92], [-7.86, 4.67, 27.27], [-8.23, 9.04, 28.0], [-5.91, 9.45, 26.7], [-1.06, 5.21, 46.83], [-4.66, 4.07, 46.75], [-2.26, 2.93, 44.24], [-3.46, 6.35, 44.24], [-1.06, 5.2, 44.3], [-1.06, 5.2, 41.63], [-4.66, 4.07, 41.64], [-2.28, 2.93, 38.99], [-3.46, 6.34, 38.99], [-1.06, 5.2, 38.99], [-1.06, 5.2, 36.35], [-4.66, 4.07, 36.35], [-2.28, 2.93, 33.71], [-3.46, 6.34, 33.71], [-1.06, 5.2, 33.71], [-0.96, 5.11, 31.05], [-4.98, 4.13, 30.89], [-2.74, 2.89, 28.32], [-3.49, 6.53, 28.42], [-1.51, 5.28, 28.67], [-10.66, 9.76, 46.83], [-2.26, 8.62, 46.75], [-11.86, 7.48, 44.24], [-1.06, 10.9, 44.24], [-10.66, 9.75, 44.3], [-10.66, 9.75, 41.63], [-2.26, 8.62, 41.64], [-11.87, 7.48, 38.99], [-1.06, 10.9, 38.99], [-10.66, 9.75, 38.99], [-10.66, 9.75, 36.35], [-2.26, 8.62, 36.35], [-11.87, 7.48, 33.71], [-1.06, 10.9, 33.71], [-10.66, 9.75, 33.71], [-10.58, 9.75, 31.05], [-2.26, 8.57, 31.13], [-11.74, 7.42, 28.46], [-0.88, 11.03, 28.5], [-10.6, 9.78, 28.49]], "largest_force_eV_per_A": 0.028}, "notes_on_the_results": {"warnings": ["The joined cell has rearranged, moving an atom of O in K₃OI by 2.6 Å, and another search could end elsewhere.", "The crystals have begun to react or mix, and the values include that. These atoms have lost at least half of their shortest bonds to their own crystal, and are bonded to the other: 2 K of K₃OI (from O to P)."]}, "run_times": ["structure search with the learned potential PET-MAD and D3 (220 atoms): 534 s on 16 vCPUs (AMD EPYC).", "r²SCAN+rVV10 potentials and edges of a bulk crystal in our DFT code, 2 runs (4 to 5 atoms): 5 to 9 s each on 16 vCPUs (AMD EPYC).", "HSE06 band edges of a bulk crystal in our DFT code, 2 runs (4 to 5 atoms): 7 to 16 s each on 16 vCPUs (AMD EPYC, Intel Xeon).", "r²SCAN+rVV10 relaxation of a slab in our DFT code, 7 runs (100 to 220 atoms): 66 to 943 s each on 16 vCPUs (AMD EPYC, Intel Xeon).", "r²SCAN+rVV10 single point of a slab in our DFT code, 7 runs (100 to 220 atoms): 52 to 306 s each on 16 vCPUs (AMD EPYC, Intel Xeon)."]}